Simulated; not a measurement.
{"property": "segregation of a dopant, solute or vacancy to a planar fault", "host": "BN", "host_structure": "zinc-blende", "fault": "coherent twin boundary on (1 1 1)", "guest": "Cd on a site of B, at a charge of −1", "series": ["Guests on sites of B at the coherent twin boundary on (1 1 1) in zinc-blende BN"], "definition": "A segregation energy is that of the cell with the guest at a site, less that with it at the reference, 7.6 Å from the fault's middle. A negative one means that the fault binds the guest. The twin is a rotated one, which keeps the crystal's polarity. The cell has a uniform background of opposite charge, and no free carriers. The record is for this charge alone, which needn't be the stable one. The fault is polar: in r²SCAN an electron's potential energy steps by +0.04 eV across it, as the height rises towards the cation face. So a negative guest lies 0.040 eV higher anywhere above the fault, until free carriers screen the step. Its energies are shifted to count from the crystal on the other side, with the repeated cell's own field taken out. Every method takes r²SCAN's step, so they agree more than they otherwise would.", "method": "r²SCAN in our DFT code, with plane waves and PAW, in a fixed periodic cell of 384 sites, in which the faults lie 17 Å apart and the guest 8.8 Å from its images. The learned potential PET-MAD, which knows no charge, relaxed 24 starts, with the guest or its neighbours pushed off each site. r²SCAN relaxed every atom, from each ideal site, shaken and without symmetry. The plane waves faded out smoothly about a cutoff of 510 eV, with Gaussian smearing of 0.01 eV, and energies are taken to zero width. The k-mesh was 3×3×1, shifted off Γ. Our DFT code's search for lower electronic states ran on each final structure, and included magnetic ones. HSE06 and PBEsol repeated the main sites as single points on r²SCAN's structures, at 480 and 480 eV. The structures were scaled by 0.999 for PBEsol, which brings the pure host to that functional's own volume. As one of a random few per cent, r²SCAN's single points were repeated in VASP 6.6.1, at 520 eV and from our DFT code's moments. There is no spin–orbit coupling, and no vibration or temperature. Neighbours are listed out to 1.91 Å, or to 1.22 times the nearest one's distance if that is more.", "known_errors": "No segregation energy has been checked against a measurement. Wider or longer cells moved ten guests' energies by 0.003 eV (3%) on average, and at most by 0.019. A search with about three times the starts, and harder shakes, changed one of 32 cases drawn at random by over 0.01 eV: an interstitial H, by 0.08. None of those guests had a lone pair.", "segregation_energy_on_the_site_nearest_the_fault's_middle_eV": {"r2SCAN": -0.218, "HSE06": -0.209, "PBEsol": -0.201, "r2SCAN in VASP": -0.221}, "agreement": "The methods agree on the sign. They span 0.02, or 9% of their mean size.", "lowest_site_near_the_fault": {"height_ang": 1.31, "segregation_energy_eV": {"r2SCAN": -0.326, "HSE06": -0.312, "PBEsol": -0.276, "r2SCAN in VASP": -0.331}}, "sites": [{"height_ang": -0.79, "segregation_energy_eV": {"r2SCAN": -0.218, "HSE06": -0.209, "PBEsol": -0.201, "r2SCAN in VASP": -0.221}, "r2SCAN": {"without_the_guest": {"stacking": "hexagonal", "neighbours_ang": "3 N at 1.564, 1 N at 1.576", "bader_charge_e": 2.26}, "neighbours_ang": "1 N at 1.934, 3 N at 1.943", "move_off_the_site_ang": 0.03, "bader_charge_e": 1.08, "gap_on_a_mesh_that_misses_the_band_edges_eV": 3.64}}, {"height_ang": 1.31, "segregation_energy_eV": {"r2SCAN": -0.326, "HSE06": -0.312, "PBEsol": -0.276, "r2SCAN in VASP": -0.331}, "r2SCAN": {"without_the_guest": {"stacking": "cubic", "neighbours_ang": "4 N at 1.564", "bader_charge_e": 2.27}, "neighbours_ang": "1 N at 1.934, 3 N at 1.959", "move_off_the_site_ang": 0.01, "bader_charge_e": 1.11, "gap_on_a_mesh_that_misses_the_band_edges_eV": 3.71}}, {"height_ang": -2.88, "segregation_energy_eV": {"r2SCAN": 0.041}, "r2SCAN": {"without_the_guest": {"stacking": "cubic", "neighbours_ang": "4 N at 1.563", "bader_charge_e": 2.26}, "neighbours_ang": "4 N at 1.937", "move_off_the_site_ang": 0.01, "bader_charge_e": 1.09, "gap_on_a_mesh_that_misses_the_band_edges_eV": 3.57}}, {"height_ang": 3.39, "segregation_energy_eV": {"r2SCAN": 0.042}, "r2SCAN": {"without_the_guest": {"stacking": "cubic", "neighbours_ang": "4 N at 1.563", "bader_charge_e": 2.26}, "neighbours_ang": "4 N at 1.939", "move_off_the_site_ang": 0.02, "bader_charge_e": 1.09, "gap_on_a_mesh_that_misses_the_band_edges_eV": 3.53}}, {"height_ang": -7.04, "segregation_energy_eV": {"r2SCAN": 0.0}, "r2SCAN": {"without_the_guest": {"stacking": "cubic", "neighbours_ang": "4 N at 1.563", "bader_charge_e": 2.26}, "neighbours_ang": "4 N at 1.938", "move_off_the_site_ang": 0.01, "bader_charge_e": 1.09, "gap_on_a_mesh_that_misses_the_band_edges_eV": 3.46}}, {"height_ang": 7.56, "role": "the reference", "stands_at_eV": 0.04, "r2SCAN": {"without_the_guest": {"stacking": "cubic", "neighbours_ang": "4 N at 1.563", "bader_charge_e": 2.26}, "neighbours_ang": "4 N at 1.938", "move_off_the_site_ang": 0.02, "bader_charge_e": 1.08, "gap_on_a_mesh_that_misses_the_band_edges_eV": 3.44}}], "clean_fault_r2SCAN": {"energy_mJ_per_m2": 93.8, "expansion_along_the_normal_ang": 0.019, "volume_for_each_site_ang3": 5.89}, "perfect_crystal_r2SCAN": {"space_group": "F-43m (216)", "unstrained_cell_to_which_the_indices_refer": {"a_ang": 3.61, "b_ang": 3.61, "c_ang": 3.61, "alpha": 90.0, "beta": 90.0, "gamma": 90.0}, "bulk_modulus_at_fixed_shape_and_sites_GPa": 391, "unstrained_gap_eV": 5.0}, "structures_r2SCAN": {"about": "The atoms are those nearest the guest, in Å from it, with z along the fault's normal.", "cell_ang": [[7.657, -4.421, 0.0], [0.0, 8.842, 0.0], [0.0, 0.0, 33.382]], "at_a_height_of_-0.79_ang": ["Cd 0.000 0.000 0.000", "N 0.000 0.000 1.934", "N -1.569 0.906 -0.700", "N 0.000 -1.812 -0.700", "N 1.569 0.906 -0.700", "B 1.345 2.236 -0.073", "B 2.609 0.047 -0.073", "B -1.264 -2.283 -0.073", "B 1.264 -2.283 -0.073", "B -2.609 0.047 -0.073", "B -1.345 2.236 -0.073", "B -1.281 0.740 2.156", "B 0.000 -1.479 2.156", "B 1.281 0.740 2.156", "B -1.336 0.772 -2.163", "B 0.000 -1.543 -2.163", "B 1.336 0.772 -2.163"], "at_the_reference": ["Cd 0.000 0.000 0.000", "N 0.000 0.000 1.936", "N 1.572 0.908 -0.684", "N 0.000 -1.815 -0.684", "N -1.572 0.908 -0.684", "B -1.278 -0.737 2.150", "B 1.278 -0.737 2.150", "B 0.000 1.476 2.150", "B -1.268 -2.281 -0.059", "B 1.341 2.239 -0.059", "B 2.610 0.042 -0.059", "B 1.268 -2.281 -0.059", "B -2.610 0.042 -0.059", "B -1.341 2.239 -0.059", "B 1.338 0.772 -2.148", "B 0.000 -1.544 -2.148", "B -1.338 0.772 -2.148"]}, "run_times": ["r²SCAN relaxation of the perfect crystal, in our DFT code (2 atoms): 6 s on 8 vCPUs (AMD EPYC).", "r²SCAN relaxation of a fault, with single points of it and of the perfect crystal, in our DFT code, 2 runs (32 to 68 atoms): 139 to 460 s each on 16 vCPUs (Intel Xeon).", "a search of a guest's sites and forms on the learned potential PET-MAD (384 atoms): 512 s on 16 vCPUs (AMD EPYC).", "r²SCAN runs of the wide cell without a guest, in our DFT code, 2 runs (384 atoms): 21 to 224 s each on 16 vCPUs (AMD EPYC).", "r²SCAN relaxation and single point of a guest at one site, in our DFT code, 6 runs (384 atoms): 424 to 940 s each on 16 vCPUs (AMD EPYC, Intel Xeon).", "HSE06 single points on r²SCAN's structures, in our DFT code (384 atoms): 7,531 s on 32 vCPUs (Intel Xeon).", "PBEsol search for the perfect crystal's volume, in our DFT code (2 atoms): 4 s on 8 vCPUs (AMD EPYC).", "PBEsol single points on r²SCAN's structures, in our DFT code, 3 runs (384 atoms): 222 to 752 s each on 16 vCPUs (AMD EPYC, Intel Xeon, Intel Xeon 6975P-C)."]}